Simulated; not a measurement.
{"material": "P4/mcc TaTe₄(100) on F-43m AlAs(110)", "family": "metals on semiconductors and insulators", "design": {"substrate": "AlAs", "film": "TaTe4", "fit": 1}, "method": "One abrupt interface between two stoichiometric slabs in vacuum, at 0 K, with the film strained to the substrate. Indices are on the axes of each space group's standard setting. Each crystal was relaxed beforehand in r²SCAN+rVV10 in VASP. The learned potential PET-MAD ranked its faces and endings, and with D3 chose the arrangement, and but for magnetic metals and some other magnets set the film's thinning and inner displacements and each slab's far face, which DFT holds as they are. r²SCAN+rVV10 in our DFT code (PAW, 480 eV, dipole correction) relaxed up to 6 Å on each side of the interface, and the same atoms of each slab alone, for up to three pairs of endings. The values are those of the pair with the highest work of separation less the cost of its two cuts, which is the potential's less what the bare slabs gain in DFT. Band edges are those of the unstrained bulk crystals in HSE06, plus any spin–orbit shift from r²SCAN in VASP, lined up by the atoms' potentials in each slab's middle, and followed to the interface along any field there.", "check_against_measurements": {"summary": "The barriers were compared with published measurements on 249 pairs, whatever face was measured and with a pair's two barriers related by its measured gap, and were 0.45 eV off for electrons and 0.53 for holes (root mean square), with the largest misses on wide gaps. Their differences between two substrates under one metal beat predicting none, though for electrons only narrowly without the gaps of over 5 eV, but those between two metals on one substrate didn't: they were 0.44 eV off against 0.38, though 70% of those measured at 0.2 eV or more had the right sign. The works were compared with those of 62 pairs, mostly from liquid drops on ceramics or glass and then raised by 28% (the median by which the solid metals' calculated surface energies exceed their liquids' measured surface tensions), and were 0.76 J/m² too high on average, most of all on nitrides, SiC and diamond, and their differences were worse than predicting none (1.04 against 0.54 J/m²). The dipole is unchecked. Where two metals' barriers were calculated to differ by 0.65 eV or more, the measured difference was typically a third of that, so a ranking of metals is the calculation's, and may not hold in real contacts. The 25 electron barriers that were calculated at 0.6 eV or less, with 1.5 eV or more for holes, were 0.5 eV too low on average. About a fifth of the library was added after this comparison: most of its magnets, ordered alloys and semimetals, every crystal of over 24 atoms, and those with Pr, Nd or a noble gas. Eleven electron barriers with those metals, seven of them Cr's, were then 0.77 eV off, or 0.43 without Cr on BN, which was 2.2 eV too low. Three more were stopped unfinished.", "properties": {"electron barrier": {"bar": "missed, with an error in a change of substrate of 0.63 eV, against a bar of 0.40 and 1.31 for predicting no change", "least_change_taken_as_resolved": "0.65 eV"}, "hole barrier": {"bar": "missed, with an error in a change of substrate of 0.80 eV, against a bar of 0.40 and 1.71 for predicting no change", "least_change_taken_as_resolved": "0.8 eV"}}, "failed": {"a barrier's change between two metals on one substrate": "an error of 0.44 eV, against a bar of 0.40 and 0.38 for predicting no change", "work of separation": "an error in a change of 1.04 J/m², against a bar of 0.45 and 0.54 for predicting no change"}}, "known_limit": "Against measurements of liquid metals on crystals with a gap, this method's works of separation did worse than predicting no change. They are those of ideal, clean faces, and can be many times the measured ones, above all on diamond, SiC and nitrides. Our DFT code often warns that a k-mesh, which is shifted off Γ, lacks the crystal's symmetry. For 107 bulk crystals with that warning, the HSE06 gaps were within 0.1 eV of VASP's. Its effect on the slabs is untested.", "warnings": ["Nothing tests how far the two crystals would react in time, or whether this interface could be grown. Other faces, endings or oxygen contents can give very different values."], "substrate": {"formula": "AlAs", "space_group": "F-43m", "lattice_lengths_A": [5.667, 5.667, 5.667], "face": "(110)", "cells_in_the_ending": 1, "outer_planes_before_relaxing": "AlAs, AlAs at 2.0 Å", "on_the_relaxed_bare_face": "each element's outermost atom lies at a depth of 0.0 Å for As and 0.7 Å for Al", "hse06_gap_eV": 1.98, "r2scan_rvv10_gap_without_spin_orbit_coupling_eV": 1.76, "spin_orbit_coupling_included": true, "bare_ionisation_energy_eV": 5.74, "bare_electron_affinity_eV": 3.76}, "film": {"formula": "TaTe4", "space_group": "P4/mcc", "lattice_lengths_A": [6.552, 6.552, 6.866], "face": "(100)", "cells_in_the_ending": 1, "outer_planes_before_relaxing": "Te₂, Te₂ at 1.2 Å, Ta₂ at 2.1 Å", "on_the_relaxed_bare_face": "each element's outermost atom lies at a depth of 0.0 Å for Te and 2.2 Å for Ta", "note": "The lattice lengths are the unstrained crystal's, and the bare levels the strained film's.", "bare_work_function_eV": 4.91}, "fit": "3 cells of TaTe₄(100) on 6 of AlAs(110), with [001] along [1-1-2], in 136.3 Å² and 168 atoms; the film is strained by +1.1% and −0.1% in the plane and +0.0% along its normal", "values": {"electron_barrier_eV": 0.9, "hole_barrier_eV": 1.08, "work_of_separation_J_per_m2": 0.44, "shortest_distance_across_A": 2.66, "interface_dipole_eV": 0.26}, "standard_errors": {}, "definitions": {"electron_barrier_eV": "The substrate's conduction edge less the Fermi level.", "hole_barrier_eV": "The Fermi level less the substrate's valence edge.", "work_of_separation_J_per_m2": "The energy to part the interface into two relaxed slabs, with the film still strained.", "shortest_distance_across_A": "The shortest distance between an atom of the substrate and one of the film.", "interface_dipole_eV": "How far joining raises the film's levels against the substrate's, from where a common vacuum level puts them."}, "search": ["the learned potential PET-MAD, with D3's dispersion, relaxed 32 placings, and has a work of separation of 0.42 J/m² for this one", "AlAs ends, before relaxing and in one cell of its face, in AlAs, AlAs at 2.0 Å", "TaTe₄ ends, before relaxing and in one cell of its face, in Te₂, Te₂ at 1.2 Å, Ta₂ at 2.1 Å"], "other_endings": [], "bonding": "shortest distance across 2.66 Å (Te–As, the film's atom first); contacts within 1.17 times their covalent radii and 0.7 Å of both atoms' shortest: Te–As 2.2 per nm² at 2.66–2.86 Å, Te–Al 2.9 per nm² at 2.71–2.90 Å", "structure": {"cell_A": [[4.007, 5.667, 0.0], [-16.029, 11.334, 0.0], [0.0, 0.0, 43.2]], "symbols": "Al As Al As Al As Al As Al As Al As Al As Al As Al As Al As Al As Al As Al As Al As Al As Al As Al As Al As Al As Al As Al As Al As Al As Al As Al As Al As Al As Al As Al As Al As Al As Al As Al As Al As Al As Al As Al As Al As Al As Al As Al As Al As Al As Al As Al As Al As Al As Al As Al As Al As Al As Al As Al As Al As Te Te Te Te Ta Ta Te Te Te Te Te Te Te Te Ta Ta Te Te Te Te Te Te Te Te Ta Ta Te Te Te Te Te Te Te Te Ta Ta Te Te Te Te Te Te Te Te Ta Ta Te Te Te Te Te Te Te Te Ta Ta Te Te Te Te", "substrate_atoms": 108, "positions_from_the_learned_potential_A": [[-12.03, 10.91, 7.69], [-10.02, 15.41, 7.01], [-10.02, 14.18, 9.13], [-12.02, 12.76, 9.25], [-12.02, 11.32, 11.25], [-10.02, 15.56, 11.21], [-10.02, 14.17, 13.23], [-12.02, 12.75, 13.23], [-12.02, 11.33, 15.24], [-14.03, 9.92, 15.24], [-10.02, 14.17, 17.24], [-12.02, 12.75, 17.24], [-12.02, 11.35, 19.28], [-10.02, 15.59, 19.25], [-10.05, 14.27, 21.32], [-11.98, 12.69, 21.39], [-12.08, 11.2, 23.43], [-10.08, 15.46, 23.45], [-4.01, 10.91, 7.69], [-6.01, 9.75, 7.01], [-6.01, 8.52, 9.13], [-8.02, 7.09, 9.25], [-4.01, 11.32, 11.25], [-6.01, 9.89, 11.21], [-6.01, 8.5, 13.23], [-8.01, 7.08, 13.23], [-8.01, 5.67, 15.24], [-6.01, 9.92, 15.24], [-6.01, 8.5, 17.24], [-8.01, 7.08, 17.24], [-8.0, 5.69, 19.22], [-6.0, 9.95, 19.24], [-5.99, 8.64, 21.3], [-7.98, 7.2, 21.19], [-4.02, 11.02, 22.7], [-5.99, 9.89, 23.4], [-8.02, 10.91, 7.69], [-10.02, 9.75, 7.01], [-10.02, 8.52, 9.13], [-8.02, 12.76, 9.25], [-8.01, 11.32, 11.25], [-10.02, 9.89, 11.21], [-10.02, 8.5, 13.23], [-8.01, 12.75, 13.23], [-8.01, 11.33, 15.24], [-10.02, 9.92, 15.24], [-10.02, 8.5, 17.24], [-8.01, 12.75, 17.24], [-7.99, 11.38, 19.23], [-9.99, 9.97, 19.23], [-9.98, 8.58, 21.22], [-8.0, 12.91, 21.16], [-7.83, 11.47, 23.06], [-9.9, 10.11, 23.17], [-4.01, 5.24, 7.69], [-2.01, 9.75, 7.01], [-2.0, 8.52, 9.13], [-4.01, 7.09, 9.25], [-4.01, 5.65, 11.25], [-2.0, 9.89, 11.21], [-2.0, 8.5, 13.23], [-4.01, 7.08, 13.23], [-4.01, 5.67, 15.24], [-6.01, 4.25, 15.24], [-2.0, 8.5, 17.24], [-4.01, 7.08, 17.24], [-4.01, 5.66, 19.22], [-2.0, 9.91, 19.26], [-2.01, 8.43, 21.22], [-4.04, 7.12, 21.2], [-3.96, 5.51, 22.99], [-1.98, 9.84, 23.23], [-12.03, 16.57, 7.69], [2.0, 4.08, 7.01], [2.0, 2.85, 9.13], [-0.0, 1.43, 9.25], [-12.02, 16.99, 11.25], [2.0, 4.22, 11.21], [2.0, 2.83, 13.23], [0.0, 1.42, 13.23], [0.0, 0.0, 15.24], [2.0, 4.25, 15.24], [2.0, 2.83, 17.24], [0.0, 1.42, 17.24], [-12.05, 16.95, 19.22], [1.98, 4.18, 19.27], [-14.05, 13.95, 21.18], [-0.06, 1.29, 21.27], [-12.1, 16.82, 23.26], [1.88, 4.08, 23.11], [-0.0, 5.24, 7.69], [-2.01, 4.08, 7.01], [-2.0, 2.85, 9.13], [-0.0, 7.09, 9.25], [0.0, 5.65, 11.25], [-2.0, 4.22, 11.21], [-2.0, 2.83, 13.23], [-0.0, 7.08, 13.23], [-0.0, 5.67, 15.24], [-2.0, 4.25, 15.24], [-2.0, 2.83, 17.24], [0.0, 7.08, 17.24], [-0.01, 5.62, 19.19], [-2.02, 4.22, 19.25], [-1.99, 2.8, 21.26], [-0.0, 7.04, 21.21], [-0.21, 5.24, 22.79], [-2.12, 3.98, 23.37], [-1.68, 9.18, 36.18], [0.63, 3.3, 36.19], [1.44, 6.97, 35.08], [-2.5, 5.51, 35.08], [2.15, 4.35, 33.99], [0.14, 1.52, 33.99], [-0.44, 8.31, 33.12], [-0.61, 4.17, 33.11], [2.31, 6.36, 31.89], [-3.37, 6.12, 31.89], [-1.27, 9.02, 29.88], [0.49, 3.68, 29.78], [1.5, 7.2, 28.55], [-2.25, 5.51, 28.65], [2.25, 4.6, 27.57], [0.23, 1.78, 27.6], [-0.32, 8.38, 26.66], [-0.47, 4.41, 26.64], [2.66, 6.57, 25.38], [-3.51, 6.38, 25.51], [-7.02, 12.96, 36.18], [-4.71, 7.07, 36.19], [-3.9, 10.75, 35.08], [-7.85, 9.29, 35.08], [-3.2, 8.13, 33.99], [-5.2, 5.3, 33.99], [-5.79, 12.08, 33.12], [-5.95, 7.95, 33.11], [-3.03, 10.13, 31.89], [-8.71, 9.9, 31.89], [-7.14, 12.56, 29.62], [-4.86, 7.29, 29.79], [-3.82, 10.8, 28.53], [-8.02, 8.95, 28.5], [-3.0, 8.16, 27.75], [-5.02, 5.29, 27.73], [-6.26, 11.86, 26.64], [-5.71, 7.87, 26.68], [-3.01, 10.26, 25.82], [-8.84, 9.29, 25.48], [3.66, 5.4, 36.18], [-10.06, 10.85, 36.19], [-9.24, 14.53, 35.08], [-13.19, 13.06, 35.08], [-8.54, 11.91, 33.99], [-10.54, 9.08, 33.99], [-11.13, 15.86, 33.12], [-11.29, 11.73, 33.11], [-8.37, 13.91, 31.89], [-14.05, 13.68, 31.89], [-12.02, 16.76, 29.68], [-10.62, 10.8, 29.65], [-9.44, 14.22, 28.38], [-13.13, 13.28, 28.4], [-8.98, 11.4, 27.45], [-10.71, 8.92, 27.52], [-11.06, 16.08, 26.74], [-11.56, 11.34, 26.31], [-8.3, 13.19, 25.19], [-13.89, 14.01, 25.38]], "relaxed_positions_A": [[-12.03, 10.91, 7.69], [-10.02, 15.41, 7.01], [-10.02, 14.18, 9.13], [-12.02, 12.76, 9.25], [-12.02, 11.32, 11.25], [-10.02, 15.56, 11.21], [-10.02, 14.17, 13.23], [-12.02, 12.75, 13.23], [-12.02, 11.33, 15.24], [-14.03, 9.92, 15.24], [-10.02, 14.17, 17.24], [-12.02, 12.75, 17.24], [-12.02, 11.35, 19.3], [-10.02, 15.58, 19.26], [-10.06, 14.27, 21.35], [-11.98, 12.68, 21.42], [-12.08, 11.16, 23.47], [-10.1, 15.45, 23.49], [-4.01, 10.91, 7.69], [-6.01, 9.75, 7.01], [-6.01, 8.52, 9.13], [-8.02, 7.09, 9.25], [-4.01, 11.32, 11.25], [-6.01, 9.89, 11.21], [-6.01, 8.5, 13.23], [-8.01, 7.08, 13.23], [-8.01, 5.67, 15.24], [-6.01, 9.92, 15.24], [-6.01, 8.5, 17.24], [-8.01, 7.08, 17.24], [-8.0, 5.68, 19.23], [-6.0, 9.94, 19.24], [-5.98, 8.63, 21.31], [-7.97, 7.19, 21.19], [-4.01, 11.04, 22.74], [-5.97, 9.88, 23.41], [-8.02, 10.91, 7.69], [-10.02, 9.75, 7.01], [-10.02, 8.52, 9.13], [-8.02, 12.76, 9.25], [-8.01, 11.32, 11.25], [-10.02, 9.89, 11.21], [-10.02, 8.5, 13.23], [-8.01, 12.75, 13.23], [-8.01, 11.33, 15.24], [-10.02, 9.92, 15.24], [-10.02, 8.5, 17.24], [-8.01, 12.75, 17.24], [-7.99, 11.38, 19.24], [-10.0, 9.97, 19.23], [-9.98, 8.56, 21.22], [-8.0, 12.9, 21.15], [-7.81, 11.46, 23.08], [-9.87, 10.1, 23.16], [-4.01, 5.24, 7.69], [-2.01, 9.75, 7.01], [-2.0, 8.52, 9.13], [-4.01, 7.09, 9.25], [-4.01, 5.65, 11.25], [-2.0, 9.89, 11.21], [-2.0, 8.5, 13.23], [-4.01, 7.08, 13.23], [-4.01, 5.67, 15.24], [-6.01, 4.25, 15.24], [-2.0, 8.5, 17.24], [-4.01, 7.08, 17.24], [-4.01, 5.67, 19.24], [-2.0, 9.91, 19.25], [-2.01, 8.44, 21.23], [-4.04, 7.11, 21.22], [-3.95, 5.52, 23.05], [-1.97, 9.85, 23.23], [-12.03, 16.57, 7.69], [2.0, 4.08, 7.01], [2.0, 2.85, 9.13], [-0.0, 1.43, 9.25], [-12.02, 16.99, 11.25], [2.0, 4.22, 11.21], [2.0, 2.83, 13.23], [0.0, 1.42, 13.23], [0.0, 0.0, 15.24], [2.0, 4.25, 15.24], [2.0, 2.83, 17.24], [0.0, 1.42, 17.24], [-12.04, 16.95, 19.22], [1.99, 4.18, 19.26], [-14.06, 13.95, 21.19], [-0.07, 1.29, 21.26], [-12.11, 16.83, 23.27], [1.87, 4.09, 23.1], [-0.0, 5.24, 7.69], [-2.01, 4.08, 7.01], [-2.0, 2.85, 9.13], [-0.0, 7.09, 9.25], [0.0, 5.65, 11.25], [-2.0, 4.22, 11.21], [-2.0, 2.83, 13.23], [0.0, 7.08, 13.23], [0.0, 5.67, 15.24], [-2.0, 4.25, 15.24], [-2.0, 2.83, 17.24], [0.0, 7.08, 17.24], [-0.01, 5.62, 19.21], [-2.02, 4.22, 19.24], [-1.99, 2.81, 21.25], [-0.0, 7.06, 21.21], [-0.2, 5.26, 22.81], [-2.1, 3.98, 23.37], [-1.66, 9.21, 36.29], [0.65, 3.32, 36.3], [1.46, 7.0, 35.19], [-2.48, 5.54, 35.19], [2.17, 4.38, 34.1], [0.16, 1.55, 34.1], [-0.42, 8.34, 33.23], [-0.59, 4.2, 33.22], [2.33, 6.38, 32.0], [-3.35, 6.15, 32.0], [-1.28, 9.05, 29.9], [0.52, 3.67, 29.78], [1.5, 7.21, 28.57], [-2.29, 5.55, 28.69], [2.25, 4.63, 27.58], [0.2, 1.79, 27.61], [-0.38, 8.42, 26.72], [-0.48, 4.44, 26.68], [2.63, 6.59, 25.39], [-3.47, 6.39, 25.56], [-7.0, 12.98, 36.29], [-4.69, 7.1, 36.3], [-3.88, 10.78, 35.19], [-7.83, 9.31, 35.19], [-3.18, 8.16, 34.1], [-5.18, 5.33, 34.1], [-5.77, 12.11, 33.23], [-5.93, 7.98, 33.22], [-3.01, 10.16, 32.0], [-8.69, 9.93, 32.0], [-7.14, 12.59, 29.62], [-4.86, 7.31, 29.86], [-3.83, 10.82, 28.6], [-8.0, 8.96, 28.57], [-3.06, 8.19, 27.8], [-5.03, 5.36, 27.77], [-6.23, 11.85, 26.68], [-5.78, 7.93, 26.78], [-3.0, 10.27, 25.87], [-8.83, 9.22, 25.44], [3.68, 5.43, 36.29], [-10.04, 10.88, 36.3], [-9.22, 14.56, 35.19], [-13.17, 13.09, 35.19], [-8.52, 11.94, 34.1], [-10.52, 9.11, 34.1], [-11.11, 15.89, 33.23], [-11.27, 11.76, 33.22], [-8.35, 13.94, 32.0], [-14.03, 13.7, 32.0], [-12.03, 16.78, 29.71], [-10.56, 10.77, 29.68], [-9.38, 14.19, 28.38], [-13.15, 13.29, 28.38], [-8.96, 11.35, 27.43], [-10.68, 8.92, 27.53], [-11.05, 16.11, 26.79], [-11.54, 11.35, 26.31], [-8.29, 13.14, 25.18], [-13.93, 14.04, 25.45]], "largest_force_eV_per_A": 0.046}, "run_times": ["structure search with the learned potential PET-MAD and D3 (168 atoms): 285 s on 16 vCPUs (AMD EPYC).", "r²SCAN+rVV10 potentials and edges of a bulk crystal in our DFT code (2 atoms): 4 s on 16 vCPUs (AMD EPYC).", "HSE06 band edges of a bulk crystal in our DFT code (2 atoms): 6 s on 16 vCPUs (AMD EPYC).", "r²SCAN+rVV10 relaxation of a slab in our DFT code, 3 runs (60 to 168 atoms): 91 to 356 s each on 16 vCPUs (AMD EPYC, Intel Xeon).", "r²SCAN+rVV10 single point of a slab in our DFT code, 3 runs (60 to 168 atoms): 65 to 617 s each on 16 vCPUs (AMD EPYC, Intel Xeon)."]}